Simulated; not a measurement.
{"material": "P6₄22 TaSi₂(10-10) on I4₁/a CaMoO₄(112)", "family": "metals on semiconductors and insulators", "design": {"substrate": "CaMoO4", "film": "TaSi2", "fit": 1}, "method": "One abrupt interface between two stoichiometric slabs in vacuum, at 0 K, with the film strained to the substrate. Indices are on the axes of each space group's standard setting. Each crystal was relaxed beforehand in r²SCAN+rVV10 in VASP. The learned potential PET-MAD ranked its faces and endings, and with D3 chose the arrangement, and but for magnetic metals and some other magnets set the film's thinning and inner displacements and each slab's far face, which DFT holds as they are. r²SCAN+rVV10 in our DFT code (PAW, 480 eV, dipole correction) relaxed up to 6 Å on each side of the interface, and the same atoms of each slab alone, for up to three pairs of endings. The values are those of the pair with the highest work of separation less the cost of its two cuts, which is the potential's less what the bare slabs gain in DFT. Band edges are those of the unstrained bulk crystals in HSE06, plus any spin–orbit shift from r²SCAN in VASP, lined up by the atoms' potentials in each slab's middle, and followed to the interface along any field there.", "check_against_measurements": {"summary": "The barriers were compared with published measurements on 249 pairs, whatever face was measured and with a pair's two barriers related by its measured gap, and were 0.45 eV off for electrons and 0.53 for holes (root mean square), with the largest misses on wide gaps. Their differences between two substrates under one metal beat predicting none, though for electrons only narrowly without the gaps of over 5 eV, but those between two metals on one substrate didn't: they were 0.44 eV off against 0.38, though 70% of those measured at 0.2 eV or more had the right sign. The works were compared with those of 62 pairs, mostly from liquid drops on ceramics or glass and then raised by 28% (the median by which the solid metals' calculated surface energies exceed their liquids' measured surface tensions), and were 0.76 J/m² too high on average, most of all on nitrides, SiC and diamond, and their differences were worse than predicting none (1.04 against 0.54 J/m²). The dipole is unchecked. Where two metals' barriers were calculated to differ by 0.65 eV or more, the measured difference was typically a third of that, so a ranking of metals is the calculation's, and may not hold in real contacts. The 25 electron barriers that were calculated at 0.6 eV or less, with 1.5 eV or more for holes, were 0.5 eV too low on average. About a fifth of the library was added after this comparison: most of its magnets, ordered alloys and semimetals, every crystal of over 24 atoms, and those with Pr, Nd or a noble gas. Eleven electron barriers with those metals, seven of them Cr's, were then 0.77 eV off, or 0.43 without Cr on BN, which was 2.2 eV too low. Three more were stopped unfinished.", "properties": {"electron barrier": {"bar": "missed, with an error in a change of substrate of 0.63 eV, against a bar of 0.40 and 1.31 for predicting no change", "least_change_taken_as_resolved": "0.65 eV"}, "hole barrier": {"bar": "missed, with an error in a change of substrate of 0.80 eV, against a bar of 0.40 and 1.71 for predicting no change", "least_change_taken_as_resolved": "0.8 eV"}}, "failed": {"a barrier's change between two metals on one substrate": "an error of 0.44 eV, against a bar of 0.40 and 0.38 for predicting no change", "work of separation": "an error in a change of 1.04 J/m², against a bar of 0.45 and 0.54 for predicting no change"}}, "known_limit": "Against measurements of liquid metals on crystals with a gap, this method's works of separation did worse than predicting no change. They are those of ideal, clean faces, and can be many times the measured ones, above all on diamond, SiC and nitrides. Our DFT code often warns that a k-mesh, which is shifted off Γ, lacks the crystal's symmetry. For 107 bulk crystals with that warning, the HSE06 gaps were within 0.1 eV of VASP's. Its effect on the slabs is untested.", "warnings": ["Nothing tests how far the two crystals would react in time, or whether this interface could be grown. Other faces, endings or oxygen contents can give very different values."], "caution": "Some of these results are doubtful; see the notes after them.", "substrate": {"formula": "CaMoO4", "space_group": "I4_1/a", "lattice_lengths_A": [5.209, 5.209, 11.305], "face": "(112)", "cells_in_the_ending": 1, "outer_planes_before_relaxing": "O, O₂ at 1.0 Å, Ca₂Mo₂O at 1.7 Å, O at 2.0 Å", "on_the_relaxed_bare_face": "each element's outermost atom lies at a depth of 0.0 Å for O, 1.7 Å for Mo and 1.8 Å for Ca", "hse06_gap_eV": 4.82, "r2scan_rvv10_gap_without_spin_orbit_coupling_eV": 3.75, "spin_orbit_coupling_included": true, "bare_ionisation_energy_eV": 8.45, "bare_electron_affinity_eV": 3.63}, "film": {"formula": "TaSi2", "space_group": "P6_422", "lattice_lengths_A": [4.767, 4.767, 6.553], "face": "(10-10)", "cells_in_the_ending": 1, "outer_planes_before_relaxing": "Ta, Si₂ at 0.7 Å, Si at 1.3 Å, Ta₂ at 2.1 Å", "on_the_relaxed_bare_face": "each element's outermost atom lies at a depth of 0.0 Å for Ta and 0.3 Å for Si", "note": "The lattice lengths are the unstrained crystal's, and the bare levels the strained film's.", "bare_work_function_eV": 3.93}, "fit": "3 cells of TaSi₂(10-10) on 2 of CaMoO₄(112), with [0001] along [11-1], in 99.4 Å² and 225 atoms; the film is strained by +3.0% and +3.0% in the plane and −1.0% along its normal", "values": {"electron_barrier_eV": 0.42, "hole_barrier_eV": 4.4, "work_of_separation_J_per_m2": 1.27, "shortest_distance_across_A": 1.68, "interface_dipole_eV": -0.13}, "standard_errors": {"electron_barrier_eV": 0.2, "hole_barrier_eV": 0.2, "interface_dipole_eV": 0.2}, "definitions": {"electron_barrier_eV": "The substrate's conduction edge less the Fermi level.", "hole_barrier_eV": "The Fermi level less the substrate's valence edge.", "work_of_separation_J_per_m2": "The energy to part the interface into two relaxed slabs, with the film still strained.", "shortest_distance_across_A": "The shortest distance between an atom of the substrate and one of the film.", "interface_dipole_eV": "How far joining raises the film's levels against the substrate's, from where a common vacuum level puts them.", "standard_errors": "Rough allowances for tied endings, a field in a slab, charge in r²SCAN's bands or a semimetal's gap on the k-mesh. They aren't statistical, and leave out the method's own error."}, "search": ["the learned potential PET-MAD, with D3's dispersion, relaxed 32 placings of 2 pairs of endings, and has a work of separation of 1.47 J/m² for this one", "CaMoO₄ ends, before relaxing and in one cell of its face, in O, O₂ at 1.0 Å, Ca₂Mo₂O at 1.7 Å, O at 2.0 Å", "TaSi₂ ends, before relaxing and in one cell of its face, in Ta, Si₂ at 0.7 Å, Si at 1.3 Å, Ta₂ at 2.1 Å", "TaSi₂ is chiral, and the search may have laid it in either hand"], "other_endings": ["in the same DFT with TaSi₂ ending in Si₂, Si at 0.7 Å, Ta₂ at 1.4 Å, Si at 2.2 Å, which ranks 0.53 J/m² behind: electron barrier 0.41 eV, hole barrier 4.41 eV, dipole +0.36 eV and work of separation 0.73 J/m², with a bare work function of 4.40 eV for TaSi₂ and Si–O nearest across (its joined cell's furthest atom, of Si, moved 0.47 Å; less sure, for charge in r²SCAN's own bands)"], "bonding": "shortest distance across 1.68 Å (Si–O, the film's atom first); contacts within 1.17 times their covalent radii and 0.7 Å of both atoms' shortest: Si–O 1.0 per nm² at 1.68 Å, Ta–O 6.0 per nm² at 2.04–2.28 Å, Si–Ca 2.0 per nm² at 3.18–3.29 Å", "structure": {"cell_A": [[6.747, 0.0, 0.0], [0.0, 14.734, 0.0], [0.0, 0.0, 44.8]], "symbols": "O O O O Ca Ca Mo Mo O O O O O O O O Ca Ca Mo Mo O O O O O O O O Ca Ca Mo Mo O O O O O O O O Ca Ca Mo Mo O O O O O O O O Ca Ca Mo Mo O O O O O O O O Ca Ca Mo Mo O O O O O O O O Ca Ca Mo Mo O O O O O O O O Ca Ca Mo Mo O O O O O O O O Ca Ca Mo Mo O O O O O O O O Ca Ca Mo Mo O O O O O O O O Ca Ca Mo Mo O O O O O O O O Ca Ca Mo Mo O O O O Si Si Si Ta Ta Si Si Si Ta Si Si Si Ta Ta Si Si Si Ta Si Si Si Ta Ta Si Si Si Ta Si Si Si Ta Ta Si Si Si Ta Si Si Si Ta Ta Si Si Si Ta Si Si Si Ta Ta Si Si Si Ta Si Si Si Ta Ta Si Si Si Ta Si Si Si Ta Ta Si Si Si Ta Si Si Si Ta Ta Si Si Si Ta", "substrate_atoms": 144, "positions_from_the_learned_potential_A": [[0.28, 5.67, 7.04], [3.98, 5.95, 7.92], [1.81, 0.42, 8.13], [4.41, 1.51, 8.33], [6.72, 1.69, 8.9], [3.58, 3.76, 8.86], [0.09, 5.46, 8.71], [3.43, 0.05, 8.71], [5.88, 3.93, 8.89], [1.69, 5.05, 9.41], [6.15, 6.93, 9.51], [2.09, 2.25, 10.09], [3.43, 7.1, 10.48], [6.05, 2.2, 11.06], [3.88, 4.05, 11.15], [6.46, 5.12, 11.59], [2.08, 5.55, 11.8], [5.43, 14.7, 11.82], [2.09, 1.85, 11.82], [5.47, 3.67, 11.86], [1.09, 0.39, 12.05], [3.68, 1.53, 12.53], [1.45, 3.29, 12.64], [4.1, 5.85, 13.18], [5.43, 3.36, 13.6], [1.35, 5.91, 14.13], [5.85, 0.33, 14.24], [1.7, 1.46, 14.68], [4.09, 1.84, 14.93], [0.71, 3.68, 14.93], [4.09, 5.53, 14.93], [0.71, -0.0, 14.93], [3.1, 4.07, 15.19], [5.69, 5.2, 15.63], [3.45, 6.98, 15.74], [6.11, 2.17, 16.27], [0.7, 7.04, 16.68], [3.36, 2.23, 17.22], [1.12, 4.01, 17.33], [3.71, 5.14, 17.77], [6.1, 5.53, 18.02], [2.72, -0.0, 18.02], [6.1, 1.84, 18.02], [2.72, 3.68, 18.02], [5.11, 0.38, 18.27], [0.96, 1.51, 18.71], [5.47, 3.3, 18.82], [1.38, 5.85, 19.36], [2.71, 3.36, 19.77], [5.5, 5.89, 20.38], [3.15, 0.37, 20.43], [5.71, 1.5, 20.99], [1.38, 1.87, 21.06], [4.74, 3.69, 21.06], [1.42, 5.53, 21.1], [4.74, 0.02, 21.12], [0.47, 4.07, 21.63], [3.03, 5.21, 21.78], [0.87, 6.96, 21.98], [3.34, 2.26, 22.52], [4.81, 7.13, 22.86], [0.89, 2.16, 23.52], [5.29, 4.33, 23.43], [1.13, 5.41, 24.65], [3.45, 5.62, 24.02], [6.64, 0.15, 24.04], [3.11, 1.9, 24.24], [0.18, 3.84, 23.86], [2.23, 0.25, 24.85], [4.72, 1.49, 24.79], [2.75, 3.47, 25.09], [6.71, 3.54, 25.77], [0.28, 13.04, 7.04], [3.98, 13.31, 7.92], [1.81, 7.79, 8.13], [4.41, 8.88, 8.33], [6.72, 9.06, 8.9], [3.58, 11.13, 8.86], [0.09, 12.82, 8.71], [3.43, 7.42, 8.71], [5.88, 11.3, 8.89], [1.69, 12.42, 9.41], [6.15, 14.3, 9.51], [2.09, 9.62, 10.09], [3.43, 14.46, 10.48], [6.05, 9.56, 11.06], [3.88, 11.42, 11.15], [6.46, 12.48, 11.59], [2.08, 12.91, 11.8], [5.43, 7.33, 11.82], [2.09, 9.21, 11.82], [5.47, 11.04, 11.86], [1.09, 7.76, 12.05], [3.68, 8.9, 12.53], [1.45, 10.66, 12.64], [4.1, 13.22, 13.18], [5.43, 10.72, 13.6], [1.35, 13.28, 14.13], [5.85, 7.69, 14.24], [1.7, 8.82, 14.68], [4.09, 9.21, 14.93], [0.71, 11.05, 14.93], [4.09, 12.89, 14.93], [0.71, 7.37, 14.93], [3.1, 11.43, 15.19], [5.69, 12.56, 15.63], [3.45, 14.35, 15.74], [6.11, 9.54, 16.27], [0.7, 14.41, 16.68], [3.36, 9.59, 17.22], [1.12, 11.38, 17.33], [3.71, 12.51, 17.77], [6.1, 12.89, 18.02], [2.72, 7.37, 18.02], [6.1, 9.21, 18.02], [2.72, 11.05, 18.02], [5.11, 7.75, 18.27], [0.96, 8.88, 18.71], [5.47, 10.67, 18.82], [1.38, 13.22, 19.36], [2.71, 10.72, 19.77], [5.4, 13.31, 20.33], [3.18, 7.64, 20.41], [5.77, 8.83, 20.84], [1.4, 9.21, 21.0], [4.71, 11.09, 20.99], [1.34, 12.92, 21.1], [4.8, 7.37, 21.08], [0.34, 11.47, 21.45], [2.94, 12.58, 21.77], [0.77, 14.43, 21.86], [3.44, 9.57, 22.32], [4.67, 14.36, 22.87], [0.75, 9.57, 23.22], [5.1, 11.5, 23.47], [1.0, 12.63, 23.81], [3.31, 12.83, 24.13], [0.18, 7.51, 24.2], [3.55, 9.21, 24.05], [0.06, 11.1, 23.87], [2.56, 7.8, 24.48], [5.17, 9.0, 24.66], [2.8, 10.58, 25.0], [0.24, 10.78, 25.6], [3.83, 6.2, 37.75], [6.47, 8.34, 37.76], [1.77, 4.82, 37.4], [3.99, 8.55, 36.71], [6.3, 6.0, 36.71], [1.77, 7.28, 36.07], [6.23, 8.43, 35.27], [4.06, 6.11, 35.27], [1.77, 9.73, 34.67], [4.0, 8.44, 34.03], [6.29, 6.11, 34.02], [1.77, 7.27, 33.42], [4.0, 6.04, 32.67], [6.28, 8.5, 32.67], [1.77, 9.72, 31.96], [6.26, 5.99, 31.27], [4.02, 8.56, 31.28], [1.78, 7.26, 30.64], [4.01, 5.98, 29.95], [6.26, 8.55, 29.99], [1.77, 4.83, 29.37], [3.97, 8.48, 28.6], [6.27, 6.01, 28.56], [1.8, 7.23, 27.75], [6.31, 8.47, 27.39], [3.99, 5.93, 27.2], [1.65, 9.89, 26.76], [3.83, 1.29, 37.75], [6.47, 3.43, 37.76], [1.77, 14.64, 37.4], [3.99, 3.64, 36.71], [6.3, 1.08, 36.71], [1.77, 2.37, 36.07], [6.23, 3.52, 35.27], [4.06, 1.2, 35.27], [1.77, 4.82, 34.67], [4.0, 3.53, 34.03], [6.29, 1.2, 34.02], [1.77, 2.36, 33.42], [4.0, 1.13, 32.67], [6.28, 3.59, 32.67], [1.76, 4.83, 31.93], [6.28, 1.06, 31.31], [4.01, 3.67, 31.3], [1.78, 2.37, 30.66], [4.06, 1.1, 30.02], [6.26, 3.66, 30.04], [1.79, 14.65, 29.48], [3.99, 3.6, 28.64], [6.35, 1.16, 28.66], [1.8, 2.36, 27.88], [6.3, 3.54, 27.4], [4.07, 1.14, 27.46], [1.77, 4.69, 26.57], [3.83, 11.11, 37.75], [6.47, 13.25, 37.76], [1.77, 9.73, 37.4], [3.99, 13.46, 36.71], [6.3, 10.91, 36.71], [1.77, 12.19, 36.07], [6.23, 13.34, 35.27], [4.06, 11.02, 35.27], [1.77, 14.64, 34.67], [4.0, 13.35, 34.03], [6.29, 11.02, 34.02], [1.77, 12.18, 33.42], [4.0, 10.95, 32.67], [6.28, 13.41, 32.67], [1.78, 14.63, 31.97], [6.27, 10.87, 31.28], [4.03, 13.47, 31.26], [1.74, 12.19, 30.65], [4.01, 10.89, 30.03], [6.27, 13.46, 29.96], [1.76, 9.72, 29.42], [4.01, 13.44, 28.55], [6.32, 10.94, 28.64], [1.7, 12.29, 27.81], [6.29, 13.65, 27.15], [3.96, 10.9, 27.55], [1.84, 14.69, 26.82]], "relaxed_positions_A": [[0.28, 5.67, 7.04], [3.98, 5.95, 7.92], [1.81, 0.42, 8.13], [4.41, 1.51, 8.33], [6.72, 1.69, 8.9], [3.58, 3.76, 8.86], [0.09, 5.46, 8.71], [3.43, 0.05, 8.71], [5.88, 3.93, 8.89], [1.69, 5.05, 9.41], [6.15, 6.93, 9.51], [2.09, 2.25, 10.09], [3.43, 7.1, 10.48], [6.05, 2.2, 11.06], [3.88, 4.05, 11.15], [6.46, 5.12, 11.59], [2.08, 5.55, 11.8], [5.43, 14.7, 11.82], [2.09, 1.85, 11.82], [5.47, 3.67, 11.86], [1.09, 0.39, 12.05], [3.68, 1.53, 12.53], [1.45, 3.29, 12.64], [4.1, 5.85, 13.18], [5.43, 3.36, 13.6], [1.35, 5.91, 14.13], [5.85, 0.33, 14.24], [1.7, 1.46, 14.68], [4.09, 1.84, 14.93], [0.71, 3.68, 14.93], [4.09, 5.53, 14.93], [0.71, 0.0, 14.93], [3.1, 4.07, 15.19], [5.69, 5.2, 15.63], [3.45, 6.98, 15.74], [6.11, 2.17, 16.27], [0.7, 7.04, 16.68], [3.36, 2.23, 17.22], [1.12, 4.01, 17.33], [3.71, 5.14, 17.77], [6.1, 5.53, 18.02], [2.72, 0.0, 18.02], [6.1, 1.84, 18.02], [2.72, 3.68, 18.02], [5.11, 0.38, 18.27], [0.96, 1.51, 18.71], [5.47, 3.3, 18.82], [1.38, 5.85, 19.36], [2.71, 3.36, 19.77], [5.48, 5.89, 20.35], [3.15, 0.36, 20.39], [5.72, 1.47, 20.92], [1.41, 1.84, 21.1], [4.75, 3.68, 21.11], [1.39, 5.49, 21.13], [4.73, 0.01, 21.11], [0.44, 3.94, 21.5], [2.99, 5.17, 21.8], [0.87, 7.01, 21.94], [3.37, 2.22, 22.49], [4.77, 7.16, 22.8], [0.92, 2.22, 23.47], [5.36, 4.46, 23.37], [1.19, 5.49, 24.67], [3.46, 5.67, 24.03], [6.67, 0.2, 24.03], [3.17, 1.92, 24.25], [0.26, 3.94, 23.72], [2.26, 0.25, 24.74], [4.76, 1.5, 24.81], [2.84, 3.54, 25.03], [6.76, 3.6, 25.66], [0.28, 13.04, 7.04], [3.98, 13.31, 7.92], [1.81, 7.79, 8.13], [4.41, 8.88, 8.33], [6.72, 9.06, 8.9], [3.58, 11.13, 8.86], [0.09, 12.82, 8.71], [3.43, 7.42, 8.71], [5.88, 11.3, 8.89], [1.69, 12.42, 9.41], [6.15, 14.3, 9.51], [2.09, 9.62, 10.09], [3.43, 14.46, 10.48], [6.05, 9.56, 11.06], [3.88, 11.42, 11.15], [6.46, 12.48, 11.59], [2.08, 12.91, 11.8], [5.43, 7.33, 11.82], [2.09, 9.21, 11.82], [5.47, 11.04, 11.86], [1.09, 7.76, 12.05], [3.68, 8.9, 12.53], [1.45, 10.66, 12.64], [4.1, 13.22, 13.18], [5.43, 10.72, 13.6], [1.35, 13.28, 14.13], [5.85, 7.69, 14.24], [1.7, 8.82, 14.68], [4.09, 9.21, 14.93], [0.71, 11.05, 14.93], [4.09, 12.89, 14.93], [0.71, 7.37, 14.93], [3.1, 11.43, 15.19], [5.69, 12.56, 15.63], [3.45, 14.35, 15.74], [6.11, 9.54, 16.27], [0.7, 14.41, 16.68], [3.36, 9.59, 17.22], [1.12, 11.38, 17.33], [3.71, 12.51, 17.77], [6.1, 12.89, 18.02], [2.72, 7.37, 18.02], [6.1, 9.21, 18.02], [2.72, 11.05, 18.02], [5.11, 7.75, 18.27], [0.96, 8.88, 18.71], [5.47, 10.67, 18.82], [1.38, 13.22, 19.36], [2.71, 10.72, 19.77], [5.39, 13.3, 20.3], [3.21, 7.67, 20.35], [5.8, 8.84, 20.78], [1.43, 9.18, 21.04], [4.73, 11.09, 21.04], [1.33, 12.93, 21.11], [4.81, 7.39, 21.04], [0.33, 11.46, 21.4], [2.95, 12.6, 21.73], [0.74, 14.43, 21.85], [3.45, 9.59, 22.3], [4.68, 14.36, 22.85], [0.76, 9.59, 23.21], [5.08, 11.49, 23.46], [1.01, 12.62, 23.73], [3.29, 12.84, 24.1], [0.21, 7.51, 24.16], [3.57, 9.26, 24.05], [0.05, 11.11, 23.86], [2.57, 7.86, 24.48], [5.18, 8.98, 24.64], [2.81, 10.63, 25.0], [0.24, 10.78, 25.58], [3.9, 6.21, 37.76], [6.53, 8.35, 37.77], [1.84, 4.83, 37.41], [4.06, 8.56, 36.72], [6.36, 6.01, 36.72], [1.84, 7.29, 36.08], [6.29, 8.44, 35.28], [4.13, 6.12, 35.27], [1.83, 9.74, 34.68], [4.06, 8.45, 34.04], [6.36, 6.12, 34.03], [1.84, 7.28, 33.43], [4.07, 6.05, 32.67], [6.35, 8.51, 32.68], [1.84, 9.73, 31.97], [6.32, 5.99, 31.24], [4.09, 8.56, 31.26], [1.84, 7.28, 30.62], [4.06, 6.0, 29.91], [6.35, 8.57, 29.97], [1.84, 4.84, 29.37], [4.07, 8.49, 28.59], [6.35, 6.02, 28.52], [1.87, 7.26, 27.71], [6.42, 8.5, 27.37], [4.03, 5.89, 27.15], [1.71, 9.9, 26.74], [3.9, 1.3, 37.76], [6.53, 3.44, 37.77], [1.84, 14.65, 37.41], [4.06, 3.65, 36.72], [6.36, 1.1, 36.72], [1.84, 2.38, 36.08], [6.29, 3.53, 35.28], [4.13, 1.21, 35.27], [1.83, 4.83, 34.68], [4.06, 3.54, 34.04], [6.36, 1.21, 34.03], [1.84, 2.37, 33.43], [4.07, 1.14, 32.67], [6.35, 3.6, 32.68], [1.83, 4.84, 31.94], [6.34, 1.07, 31.28], [4.09, 3.66, 31.27], [1.83, 2.38, 30.65], [4.08, 1.1, 29.98], [6.35, 3.68, 29.99], [1.85, 14.67, 29.42], [4.06, 3.6, 28.62], [6.39, 1.19, 28.61], [1.84, 2.42, 27.85], [6.33, 3.6, 27.29], [4.09, 1.11, 27.37], [1.76, 4.76, 26.55], [3.9, 11.12, 37.76], [6.53, 13.27, 37.77], [1.84, 9.74, 37.41], [4.06, 13.47, 36.72], [6.36, 10.92, 36.72], [1.84, 12.2, 36.08], [6.29, 13.35, 35.28], [4.13, 11.03, 35.27], [1.83, 14.65, 34.68], [4.06, 13.36, 34.04], [6.36, 11.03, 34.03], [1.84, 12.2, 33.43], [4.07, 10.97, 32.67], [6.35, 13.42, 32.68], [1.84, 14.64, 31.96], [6.35, 10.9, 31.27], [4.1, 13.48, 31.24], [1.84, 12.2, 30.63], [4.08, 10.88, 30.03], [6.36, 13.49, 29.93], [1.84, 9.73, 29.41], [4.1, 13.42, 28.52], [6.39, 10.93, 28.62], [1.77, 12.33, 27.8], [6.35, 13.7, 27.07], [3.97, 10.9, 27.58], [1.89, 14.75, 26.74]], "largest_force_eV_per_A": 0.037}, "notes_on_the_results": {"warnings": ["The Fermi level has reached r²SCAN's own conduction band, whose carriers hold it back, so the barriers are less sure. The edges are read just behind the relaxed atoms."]}, "run_times": ["structure search with the learned potential PET-MAD and D3 (225 atoms): 430 s on 16 vCPUs (Intel Xeon).", "r²SCAN+rVV10 potentials and edges of a bulk crystal in our DFT code (12 atoms): 6 s on 16 vCPUs (AMD EPYC).", "HSE06 band edges of a bulk crystal in our DFT code (12 atoms): 10 s on 16 vCPUs (AMD EPYC).", "r²SCAN+rVV10 relaxation of a slab in our DFT code, 5 runs (81 to 225 atoms): 132 to 1,765 s each on 16 vCPUs (AMD EPYC, Intel Xeon).", "r²SCAN+rVV10 single point of a slab in our DFT code, 2 runs (225 atoms): 283 to 392 s each on 60 vCPUs (AMD EPYC, Intel Xeon).", "r²SCAN+rVV10 single point of a slab in our DFT code, 3 runs (81 to 144 atoms): 70 to 98 s each on 16 vCPUs (AMD EPYC, Intel Xeon)."]}